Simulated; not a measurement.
{"formula": "Fr3CoH6", "space_group": "Fm-3m", "property": "relaxed structure and formation energy", "method": {"name": "r²SCAN", "program": "dft", "known_error": "On compounds other than oxides and halides in our tests, it missed measured formation enthalpies by 0.06 eV per atom and volumes by 1.6% on average."}, "notes": ["DFT took every step of the relaxation. No distortion of lower symmetry was looked for, except any that an order of spins or orbitals brings, so the crystal may be unstable against one.", "The values with spin–orbit coupling rest on a further run, with no atom moved. All the others leave it out.", "The hull is built from a list of measured and predicted phases of these elements, in the same method. Most of those were relaxed by a learned potential and then loosely by DFT, which in a few left the potential's cell as it was.", "The formation energy leaves out zero-point energy, which matters with so much hydrogen.", "A label such as Fr1 counts that element's sites, in the structure's order.", "Our list of phases has no other structure of this formula, so none was compared.", "Nearly all the compounds of Fr from which the hull is built are copies of like elements' compounds, so a missing competing phase is likelier than usual.", "Francium has no stable isotope, so this crystal is radioactive.", "The gap in r²SCAN is typically 20 to 30% too narrow, by our tests."], "structure": {"cell": {"a": 9.121}, "sites": [["Fr", "4a", 0, 0, 0], ["Fr", "8c", 0.25, 0.25, 0.25], ["Co", "4b", 0.5, 0.5, 0.5], ["H", "24e", 0.3281, 0, 0]], "relaxed_in": "r²SCAN", "before_relaxation": {"source": "a guess, made by putting other elements into another crystal's structure, with its cell estimated from like compounds, by learned potentials and a fit to DFT's volumes", "space_group": "Fm-3m", "cell": {"a": 9.079}, "sites": [["Fr", "4a", 0, 0, 0], ["Fr", "8c", 0.25, 0.25, 0.25], ["Co", "4b", 0.5, 0.5, 0.5], ["H", "24e", 0.3252, 0, 0]]}}, "values": {"formation_energy_eV_per_atom": -0.214, "energy_above_hull_meV_per_atom": 0, "band_gap_eV": 2.15, "gap_is_direct": true, "least_direct_gap_eV": 2.15, "density_g_per_cm3": 6.43, "volume_Å3_per_atom": 18.97, "magnetic_order": "none", "formation_energy_with_spin_orbit_eV_per_atom": -0.217, "band_gap_with_spin_orbit_eV": 2.13, "least_direct_gap_with_spin_orbit_eV": 2.13, "dimensions_of_bonding": 3, "is_polar": false, "nearest_neighbours_Å": {"Co–H": 1.57, "Fr–H": 2.99}, "neighbours": {"Fr1": "6 H at 2.99 Å [FrH₆ octahedron]", "Fr2": "12 H at 3.30 Å", "Co": "6 H at 1.57 Å [CoH₆ octahedron]", "H": "1 Co at 1.57 Å and 5 Fr (1 at 2.99 and 4 at 3.30 Å)"}, "shortest_distances_of_other_pairs_Å": {"Fr–Fr": 3.95, "Fr–Co": 3.95}, "lowest_mixture_of_other_formulas": [{"formula": "FrH", "space_group": "Fm-3m", "share_of_atoms": 0.6, "formation_energy_eV_per_atom": -0.188, "structure_is_by_analogy": true}, {"formula": "H2", "share_of_atoms": 0.3}, {"formula": "Co", "share_of_atoms": 0.1}], "energy_above_that_mixture_meV_per_atom": -101}, "notes_on_the_results": {"notes": ["The formation energy is relative to bcc Fr (a calculated form, as the solid has never been made), ferromagnetic fcc Co (lower in r²SCAN than its usual form) and H₂ molecules.", "The relaxed crystal is itself among the listed phases, one built by analogy with a form of Cs₃CoH₆.", "No moments survive from a start with parallel spins.", "The band gap is direct, at Γ."]}, "run_times": {"relaxation_and_ground_state": ["r²SCAN single point, 3 runs (10 atoms): from 5 s (3×3×3 k-mesh) to 13 s (4×4×4 k-mesh, spin-polarised) on 4 vCPUs (Intel Xeon), summing to 27 s.", "r²SCAN relaxation (10 atoms, 4×4×4 k-mesh, 5 steps): 23 s on 4 vCPUs (Intel Xeon).", "r²SCAN single point with band energies, 2 runs (10 atoms, 4×4×4 k-mesh): 9 s (bands at 2 k-points) and 13 s (bands at 32 k-points) on 4 vCPUs (Intel Xeon).", "r²SCAN+SOC single point with band energies (10 atoms, 3×3×3 k-mesh, bands at 7 k-points): 31 s on 4 vCPUs (Intel Xeon).", "Together these used 6.9 vCPU-minutes."]}}